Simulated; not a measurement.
{"formula": "Y2H2S", "space_group": "P-3m1", "property": "plasma frequency and Fermi velocity", "method": {"name": "r²SCAN", "program": "The DFT code and BoltzTraP2 26.3.1", "known_error": "In our tests on 28 metals, its plasma frequencies missed the measured ones by 13% in the median and were mostly too high, most of all in the magnets Fe and FeSn, at 1.7 and 2.6 times the measured."}, "notes": ["BoltzTraP2 interpolated the bands from 318 irreducible k-points. The sums over the Fermi surface are at 300 K, without spin–orbit coupling. The plasma frequency is Drude's, unscreened. All electrons are taken to have one mean free path λ, which isn't calculated. Correlations that make electrons heavier are left out."], "values": {"plasma_frequency_eV": 3.53, "rms_fermi_velocity_1e5_m_per_s": 7.21, "resistivity_times_mean_free_path_1e-16_ohm_m2": 28.9, "lowest_plasma_frequency_eV": 3.28, "highest_plasma_frequency_eV": 3.99, "resistivity_times_mean_free_path_along_best_axis_1e-16_ohm_m2": 24.5, "resistivity_times_mean_free_path_along_worst_axis_1e-16_ohm_m2": 31.7}, "structure": {"cell": {"a": 3.779, "c": 6.258}, "sites": [["Y", "2d", "1/3", "2/3", 0.2749], ["H", "2d", "1/3", "2/3", 0.628], ["S", "1a", 0, 0, 0]], "relaxed_in": "r²SCAN", "starting_structure": "a guess, made by putting other elements into another crystal's structure, and relaxing or resizing it with learned potentials"}, "ground_state": {"method": "r²SCAN", "program": "dft", "energy_above_hull_meV_per_atom": 0, "magnetic_order": "none"}, "notes_on_the_results": {"notes": ["The plasma frequency is 3.28 eV in the ab plane and 3.99 along c, with a root mean square of 3.53. On their own k-mesh, these sums have 0.14 states per eV and atom at the Fermi level.", "The resistivity times λ is 31.7 × 10⁻¹⁶ Ω m² in the ab plane and 24.5 along c, with a harmonic mean of 28.9."]}, "run_times": {"this_property": ["r²SCAN single point with band energies, 3 runs (5 atoms, 756 k-points): from 4 s (bands at 119 k-points) to 7 s (bands at 318 k-points) on 4 vCPUs, summing to 16 s.", "BoltzTraP2, band interpolation and Boltzmann transport, 2 runs (5 atoms, 2 bands): 4 s (119 irreducible k-points) and 4 s (318 irreducible k-points) on 4 vCPUs (AMD EPYC).", "Together these used 96 vCPU-seconds."]}}